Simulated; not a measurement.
{"title": "Ordered monolayers of R–SH (R = octyl) on bare Ti(0001)", "method": "Plane-wave PAW DFT in VASP 6.6.1, at 0 K with no vibrations. rev-vdW-DF2 relaxed the structures, and r²SCAN+rVV10, optB88-vdW and BEEF-vdW are single points on those. The three vdW-DFs use VASP's recommended PAW datasets at 500 eV, and r²SCAN+rVV10 harder ones at 600 eV. The single points have real-space projectors, a dipole correction and on a metal a finer mesh of k-points than the relaxations. Smearing is Gaussian, of 0.15 eV on a metal and otherwise 0.03, and energies are extrapolated to none. At each density, rigid molecules with extended chains were packed from random starts, the learned potential PET-MAD-S with D3 relaxed and varied the best of those, and DFT relaxed the lowest few. The free molecule is the lowest of up to four conformers, with its chain extended. Where a layer seemed to lie too high it had a further start, which was built from a like layer with another tail or on a like face, or came from a longer search on the potential.", "known_errors": "This kind of calculation missed our marks against measured monolayers, each of which was compared at its measured density, or else at the one with the lowest energy per molecule. For 33 layers the change of work function was off by 0.5 to 0.6 eV (69 to 87%, by the functional), mostly too negative, which is about as poor as guessing one value. Only 8 of those were measured from a clean face, and there rev-vdW-DF2 was off by 0.4 eV (56%). The tilts of 22 were off by 23° (109%), mostly too large. The thicknesses of 13 were off by 18%, and the densities of 18 by 19%, both mostly too small. The energies are unchecked. A second, harder search of 55 random layers found a packing over 0.1 eV lower for 3 of them, by up to 0.3 eV (16%). It moved their changes of work function, which depend strongly on the packing, by about 0.14 eV (12%) on average, and by up to 1.6 eV. Finer k-points moved 16 layers' energies by at most 0.02 eV (0.3% on average). The layer is a perfect crystal with at most three molecules in its cell, on a flat face. So small a cell can space the heads unevenly, which overstates a layer's crowding. A real layer has disordered chains, domains and pinholes, and may rebuild the face, as thiolates do on Cu, Ag and Au by binding adatoms. The search started from the stated form of the head, with acidic protons free to move, so another form may be lower. No barrier to forming the layer, or to its falling apart, was calculated. The energies leave out the entropy that a gas loses on binding, and any solvent, so they don't by themselves say which density forms. ", "face": {"name": "bare Ti(0001)", "made": "The slab was cut from the bulk crystal, with 4 atomic layers. The lowest 2 are held at the bulk's places. It keeps the lattice constants of r²SCAN+rVV10, and was relaxed again in each layer's own cell.", "caveat": "This slab's lowest state is magnetic in r²SCAN+rVV10, and more weakly so in RPBE, which wasn't checked against a measurement. The values here are with no spin."}, "molecule": {"formula": "C₈H₁₈S", "smiles": "SCCCCCCCC", "R": "octyl"}, "equation": "R–SH → RS* + ½ H₂", "notation": "* marks what is on the face, and a negative energy is downhill from the clean face and the gas. A tilt is from the face's normal, and the thickness runs from the clean face's highest atom to each molecule's highest, both other than H, and is averaged over the cell's molecules. The change of work function is that of the vacuum level over the face, against that under the slab.", "layers": [{"molecules_per_nm²": 5.39, "area_per_molecule_Å²": 18.6, "molecules_in_the_cell": 2, "k_points": "6×9", "energy_of_the_equation_per_molecule_eV": {"rev-vdW-DF2": -3.39, "r²SCAN+rVV10": -3.63, "optB88-vdW": -3.67, "BEEF-vdW": -2.81}, "energy_per_area_in_rev-vdW-DF2_eV_per_nm²": -18.3, "change_of_work_function_eV": {"rev-vdW-DF2": -2.12, "r²SCAN+rVV10": -2.38, "optB88-vdW": -2.08, "BEEF-vdW": -2.01}, "work_function_of_the_clean_slab_eV": {"rev-vdW-DF2": 4.59, "r²SCAN+rVV10": 4.63, "optB88-vdW": 4.58, "BEEF-vdW": 4.53}, "tilt_of_each_tail_degrees": [26, 31], "thickness_Å": 11.0, "gauche_bonds_within_the_cell's_tails": 0, "each_molecule's_bonds_to_the_face_Å": ["S–Ti 2.39, S–Ti 2.41, S–Ti 2.57, S–Ti 2.80", "S–Ti 2.38, S–Ti 2.41, S–Ti 2.54, S–Ti 2.81"], "packings_relaxed_with_the_potential": 80, "DFT's_other_packings_above_it_eV_per_molecule": [0.0, 0.15], "doubts": ["Some of these results are doubtful; see the notes after them."], "notes_on_the_results": {"doubts": ["A run with spin in rev-vdW-DF2, on the relaxations' k-points, kept 3.3 μB a cell, which the values leave out."]}}, {"molecules_per_nm²": 4.49, "area_per_molecule_Å²": 22.3, "molecules_in_the_cell": 1, "k_points": "9×9", "energy_of_the_equation_per_molecule_eV": {"rev-vdW-DF2": -3.32, "r²SCAN+rVV10": -3.58, "optB88-vdW": -3.59, "BEEF-vdW": -2.91}, "energy_per_area_in_rev-vdW-DF2_eV_per_nm²": -14.9, "change_of_work_function_eV": {"rev-vdW-DF2": -1.94, "r²SCAN+rVV10": -2.19, "optB88-vdW": -1.92, "BEEF-vdW": -1.82}, "work_function_of_the_clean_slab_eV": {"rev-vdW-DF2": 4.59, "r²SCAN+rVV10": 4.62, "optB88-vdW": 4.58, "BEEF-vdW": 4.53}, "tilt_of_each_tail_degrees": [40], "thickness_Å": 10.0, "gauche_bonds_within_the_cell's_tails": 0, "each_molecule's_bonds_to_the_face_Å": ["S–Ti 2.41, S–Ti 2.42, S–Ti 2.42"], "packings_relaxed_with_the_potential": 54, "DFT's_other_packings_above_it_eV_per_molecule": [0.02, 0.05], "doubts": ["Some of these results are doubtful; see the notes after them."], "notes_on_the_results": {"doubts": ["A run with spin in rev-vdW-DF2, on the relaxations' k-points, kept 1.8 μB a cell, which the values leave out."]}}, {"molecules_per_nm²": 3.85, "area_per_molecule_Å²": 26.0, "molecules_in_the_cell": 2, "k_points": "4×8", "energy_of_the_equation_per_molecule_eV": {"rev-vdW-DF2": -3.45, "r²SCAN+rVV10": -3.7, "optB88-vdW": -3.68, "BEEF-vdW": -3.06}, "energy_per_area_in_rev-vdW-DF2_eV_per_nm²": -13.3, "change_of_work_function_eV": {"rev-vdW-DF2": -1.76, "r²SCAN+rVV10": -1.97, "optB88-vdW": -1.73, "BEEF-vdW": -1.65}, "work_function_of_the_clean_slab_eV": {"rev-vdW-DF2": 4.58, "r²SCAN+rVV10": 4.62, "optB88-vdW": 4.58, "BEEF-vdW": 4.53}, "tilt_of_each_tail_degrees": [47, 45], "thickness_Å": 9.3, "gauche_bonds_within_the_cell's_tails": 0, "each_molecule's_bonds_to_the_face_Å": ["S–Ti 2.36, S–Ti 2.40, S–Ti 2.66, S–Ti 2.77", "S–Ti 2.38, S–Ti 2.39, S–Ti 2.65, S–Ti 2.78"], "packings_relaxed_with_the_potential": 80, "DFT's_other_packings_above_it_eV_per_molecule": [0.01, 0.02, 0.06], "doubts": ["Some of these results are doubtful; see the notes after them."], "notes_on_the_results": {"doubts": ["A run with spin in rev-vdW-DF2, on the relaxations' k-points, kept 4.0 μB a cell, which the values leave out."]}}], "between_the_densities": {"molecules_per_nm²_with_the_lowest_energy_per_molecule": {"rev-vdW-DF2": 3.85, "r²SCAN+rVV10": 3.85, "optB88-vdW": 3.85, "BEEF-vdW": 3.85}, "one_density_is_within_0.05_eV_of_the_lowest_in_every_method": true, "energy_of_each_added_molecule_eV": {"from 3.85 to 4.49 per nm²": {"rev-vdW-DF2": -2.5, "r²SCAN+rVV10": -2.9, "optB88-vdW": -3.0, "BEEF-vdW": -2.0}, "from 4.49 to 5.39 per nm²": {"rev-vdW-DF2": -3.7, "r²SCAN+rVV10": -3.9, "optB88-vdW": -4.1, "BEEF-vdW": -2.3}}, "note": "An added molecule's energy is a small difference between two layers, which magnifies their errors several times."}, "structure_of_one_layer": {"molecules_per_nm²": 4.49, "cell_Å": [[4.391, 2.535, 0.0], [-4.391, 2.535, 0.0], [0.0, 0.0, 36.0]], "atoms_Å": ["Ti 0.00 1.69 1.00 held", "Ti 1.46 0.85 3.31 held", "Ti -0.10 1.75 5.67", "Ti -2.89 3.36 7.67", "Ti 2.93 1.69 1.00 held", "Ti 0.00 3.38 3.31 held", "Ti -1.30 4.26 5.67", "Ti 0.14 3.36 7.99", "Ti -2.93 1.69 1.00 held", "Ti -1.46 0.85 3.31 held", "Ti 1.50 4.06 5.67", "Ti 3.02 3.28 7.96", "S -1.55 2.57 9.52", "C -2.21 2.75 11.25", "C -2.58 1.41 11.85", "C -3.25 1.54 13.22", "C -3.59 0.19 13.85", "C -4.30 0.33 15.20", "C -4.63 -1.01 15.86", "C -5.35 -0.86 17.20", "C -5.65 -2.20 17.87", "H -3.09 3.42 11.15", "H -1.43 3.28 11.83", "H -1.68 0.78 11.92", "H -3.26 0.88 11.14", "H -4.18 2.14 13.11", "H -2.60 2.11 13.90", "H -2.66 -0.39 13.99", "H -4.22 -0.40 13.16", "H -3.68 0.94 15.88", "H -5.24 0.91 15.06", "H -5.25 -1.62 15.18", "H -3.69 -1.58 16.01", "H -6.29 -0.30 17.05", "H -4.74 -0.24 17.88", "H -4.72 -2.75 18.08", "H -6.19 -2.08 18.82", "H -6.27 -2.84 17.22"]}, "run_times": ["rev-vdW-DF2 relaxation of a molecule in VASP, with the learned potential PET-MAD-S choosing the steps, 2 runs (27 atoms): 268 to 273 s each on 32 vCPUs (AMD EPYC).", "single points of a molecule in VASP, in rev-vdW-DF2, optB88-vdW, BEEF-vdW (27 atoms): 271 s on 32 vCPUs (AMD EPYC).", "single points of a molecule in VASP, in r²SCAN+rVV10 (27 atoms): 659 s on 32 vCPUs (AMD EPYC).", "rev-vdW-DF2 relaxation of a molecule in VASP, with the learned potential PET-MAD-S choosing the steps (2 atoms): 160 s on 8 vCPUs (AMD EPYC).", "single points of a molecule in VASP, in rev-vdW-DF2, optB88-vdW, BEEF-vdW (2 atoms): 206 s on 8 vCPUs (AMD EPYC).", "single points of a molecule in VASP, in r²SCAN+rVV10 (2 atoms): 183 s on 8 vCPUs (AMD EPYC).", "search over packings with the learned potential PET-MAD-S and D3, 3 runs (72 to 80 atoms): 294 to 416 s each on 32 vCPUs (AMD EPYC, Intel Xeon).", "rev-vdW-DF2 relaxation in VASP, with the learned potential PET-MAD-S choosing the steps, 7 runs (72 to 80 atoms): 2,008 to 5,903 s each on 32 vCPUs (AMD EPYC, Intel Xeon).", "rev-vdW-DF2 relaxation in VASP, with the learned potential PET-MAD-S choosing the steps, 10 runs (12 to 38 atoms): 656 to 4,245 s each on 16 vCPUs (AMD EPYC, Intel Xeon).", "single points in VASP, in rev-vdW-DF2, optB88-vdW, BEEF-vdW, 3 runs (72 to 80 atoms): 3,158 to 4,082 s each on 32 vCPUs (AMD EPYC).", "single points in VASP, in r²SCAN+rVV10, 6 runs (12 to 80 atoms): 3,757 to 12,098 s each on 32 vCPUs (AMD EPYC).", "single points in VASP, in rev-vdW-DF2, with spin, 2 runs (72 to 80 atoms): 1,347 to 1,887 s each on 32 vCPUs (AMD EPYC).", "single points in VASP, in rev-vdW-DF2, optB88-vdW, BEEF-vdW, 5 runs (12 to 38 atoms): 2,973 to 6,027 s each on 16 vCPUs (AMD EPYC, Intel Xeon).", "search over packings with the learned potential PET-MAD-S and D3 (38 atoms): 165 s on 16 vCPUs (AMD EPYC).", "single points in VASP, in rev-vdW-DF2, with spin (38 atoms): 975 s on 16 vCPUs (AMD EPYC)."]}